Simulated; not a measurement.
{"material": "amorphous La₅₆Si₄₄ oxynitride with 27% N", "family": "silicate, aluminate and oxynitride glasses", "design": {"Al": 0, "Mg": 0, "Sr": 0, "La": 56, "Y": 0, "Sc": 0, "Ta": 0, "Ti": 0, "nitrogen": 27}, "nominal_atomic_percent": {"La": 22.26, "Si": 17.49, "O": 43.98, "N": 16.27}, "method": "One small cell of this glass, which a learned potential quenched from the melt. r²SCAN in the DFT code relaxed the atoms without spin, in a cell whose volume the potential had set, and HSE06 was run on the result. A gap lies between a cell's highest filled and lowest empty levels at Γ, so tail and defect states count. The formation energy is from the elements' crystals and O₂ and N₂ molecules, with no correction. The quench is many orders of magnitude faster than any real melt's, and the glass has no hydrogen or pores, so a deposited film may be denser or lighter. This composition may crystallise, unmix or lose nitrogen when it is really melted.", "check_against_measurements": "None of these values has been checked against measurements.", "atoms_in_the_cell": {"La": 17, "N": 13, "O": 34, "Si": 14}, "shows_crystalline_order": false, "formation_energy_ev_per_atom": -2.809, "r2scan_gap_ev": 3.158, "hse06_gap_ev": 4.073, "relaxation": {"converged": true, "steps": 8, "energy_change_ev": -0.182, "largest_force_left_ev_per_angstrom": 0.015}, "structure_from_the_learned_potential": {"cubic_cell_side_angstrom": 10.502, "positions_angstrom": {"La": [[8.109, 9.581, 6.12], [5.36, 4.349, 2.718], [5.898, 2.071, 9.933], [6.283, 2.64, 5.868], [8.667, 6.748, 2.881], [4.696, 8.838, 0.904], [1.661, 8.416, 7.639], [1.17, 8.252, 1.223], [4.66, 8.35, 4.543], [9.495, 1.938, 8.358], [8.893, 7.929, 9.264], [8.598, 0.142, 1.149], [2.705, 0.696, 5.44], [3.582, 4.846, 8.849], [9.728, 2.27, 4.267], [2.135, 1.596, 1.297], [1.746, 6.614, 4.313]], "N": [[0.203, 3.34, 1.764], [2.691, 4.476, 2.801], [1.67, 2.236, 7.153], [4.867, 7.044, 9.613], [5.406, 8.873, 7.264], [10.032, 3.672, 6.173], [0.59, 7.132, 9.6], [6.059, 6.04, 7.19], [7.422, 6.034, 9.642], [4.283, 2.948, 4.635], [1.326, 4.88, 8.082], [7.588, 4.808, 5.115], [3.042, 0.01, 7.91]], "O": [[5.129, 5.956, 4.566], [8.689, 9.951, 3.775], [7.102, 7.536, 4.97], [9.853, 8.762, 7.251], [5.187, 10.32, 9.641], [0.563, 6.057, 2.231], [6.763, 2.044, 3.46], [0.261, 0.148, 2.328], [8.464, 2.479, 0.252], [5.313, 4.553, 0.174], [2.574, 8.719, 5.443], [1.073, 1.269, 9.591], [1.711, 2.249, 3.952], [2.066, 4.402, 5.49], [9.175, 8.367, 1.082], [9.849, 4.543, 9.992], [5.512, 1.146, 7.506], [6.123, 6.711, 1.553], [6.32, 0.11, 1.636], [3.456, 2.397, 9.4], [9.958, 6.12, 4.94], [4.702, 2.069, 1.755], [1.847, 4.964, 0.212], [8.317, 4.655, 1.858], [0.355, 0.173, 4.987], [0.243, 8.304, 3.526], [2.706, 9.945, 0.838], [3.503, 6.858, 7.402], [8.732, 5.712, 7.394], [3.238, 7.809, 2.726], [8.345, 1.346, 6.211], [8.556, 0.011, 9.327], [7.063, 3.639, 8.175], [4.769, 0.09, 3.74]], "Si": [[6.004, 6.094, 0.023], [5.021, 7.325, 7.895], [6.491, 6.069, 5.48], [7.317, 5.27, 8.161], [5.612, 1.109, 2.762], [1.131, 3.813, 6.786], [2.335, 1.484, 8.536], [2.762, 3.505, 4.22], [9.125, 5.094, 5.888], [1.315, 4.661, 1.804], [10.328, 9.837, 3.714], [4.767, 10.274, 8.053], [0.668, 5.441, 9.528], [9.285, 3.779, 0.886]]}}, "structure_relaxed_by_dft": {"cubic_cell_side_angstrom": 10.502, "positions_angstrom": {"La": [[8.114, 9.557, 6.115], [5.295, 4.339, 2.732], [5.9, 2.029, 9.943], [6.274, 2.65, 5.87], [8.663, 6.742, 2.871], [4.768, 8.856, 0.929], [1.625, 8.377, 7.611], [1.214, 8.245, 1.231], [4.651, 8.33, 4.518], [9.447, 1.996, 8.353], [8.836, 7.908, 9.283], [8.72, 0.221, 1.114], [2.769, 0.73, 5.459], [3.567, 4.854, 8.872], [9.71, 2.227, 4.322], [2.175, 1.56, 1.258], [1.74, 6.609, 4.32]], "N": [[0.2, 3.319, 1.731], [2.669, 4.448, 2.812], [1.682, 2.255, 7.173], [4.889, 7.043, 9.626], [5.382, 8.868, 7.249], [10.028, 3.68, 6.2], [0.574, 7.164, 9.584], [6.078, 6.068, 7.19], [7.414, 5.982, 9.671], [4.208, 2.907, 4.682], [1.314, 4.907, 8.083], [7.594, 4.803, 5.139], [3.004, 10.483, 7.928]], "O": [[5.137, 5.955, 4.569], [8.765, 10.107, 3.736], [7.108, 7.542, 4.958], [9.809, 8.765, 7.279], [5.207, 10.327, 9.609], [0.544, 6.042, 2.24], [6.756, 2.108, 3.441], [0.405, 0.085, 2.31], [8.43, 2.529, 0.244], [5.284, 4.551, 0.229], [2.577, 8.651, 5.415], [1.038, 1.233, 9.597], [1.634, 2.264, 4.032], [2.049, 4.434, 5.503], [9.152, 8.419, 1.065], [9.845, 4.55, 9.976], [5.42, 1.125, 7.415], [6.142, 6.707, 1.571], [6.422, 0.185, 1.566], [3.425, 2.35, 9.438], [9.956, 6.149, 5.0], [4.702, 2.037, 1.739], [1.823, 4.995, 0.213], [8.339, 4.689, 1.856], [0.424, 0.124, 4.996], [0.199, 8.284, 3.532], [2.772, 9.908, 0.792], [3.501, 6.825, 7.437], [8.732, 5.72, 7.421], [3.242, 7.762, 2.686], [8.351, 1.35, 6.203], [8.492, 0.092, 9.309], [7.059, 3.62, 8.143], [4.883, 0.056, 3.688]], "Si": [[6.003, 6.07, 0.054], [5.014, 7.322, 7.9], [6.504, 6.071, 5.479], [7.312, 5.26, 8.175], [5.678, 1.115, 2.719], [1.131, 3.827, 6.794], [2.308, 1.454, 8.547], [2.708, 3.501, 4.244], [9.118, 5.102, 5.916], [1.3, 4.643, 1.799], [10.382, 9.845, 3.697], [4.736, 10.255, 8.036], [0.644, 5.47, 9.519], [9.281, 3.803, 0.873]]}}, "run_times": ["a learned potential's quench at 7 K/ps in LAMMPS, 4 melts to a run, 4 runs (400 atoms): 4,468 to 5,013 s each on 4 vCPUs (AMD EPYC).", "a learned potential's quench of 6 small cells in LAMMPS (78 atoms): 268 s on 4 vCPUs (AMD EPYC).", "r²SCAN relaxation, 6 runs (78 to 83 atoms): 42 to 89 s each on 16 vCPUs (AMD EPYC, Intel Xeon).", "r²SCAN single point, 6 runs (78 to 83 atoms): 6 to 15 s each on 16 vCPUs (AMD EPYC, Intel Xeon).", "HSE06 single point, 6 runs (78 to 83 atoms): 21 to 27 s each on 16 vCPUs (AMD EPYC)."]}